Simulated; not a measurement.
{"property": "how strain changes a point defect's energies", "host": "SiGe ordered as zinc blende", "formula": "SiGe", "defect": "B on a site of Si paired with Sb on a site of Si", "symbol": "B_Si–Sb_Si", "method": "Plane-wave PAW DFT, in a supercell of 256 sites with one k-point away from Γ, Gaussian smearing of 0.01 eV and no symmetry, at 0 K and without vibrations, dispersion or spin–orbit coupling. Each charge starts from its own lowest site, structure and spin, which a search of many sites, rebonded shapes and random moves had found in r²SCAN and HSE06, without strain and with an older build. HSE06 relaxed the atoms to 0.005 eV/Å without strain, and to 0.01 at each strain of the series. DD-r²SCAN and r²SCAN each moved the atoms again, without strain. Each method has its own lattice and elastic constants, and its cutoff's middle is 390 eV in HSE06, 450 eV in DD-r²SCAN and 450 eV in r²SCAN. DD-r²SCAN is a dielectric-dependent global hybrid on r²SCAN, whose 7.7% of exact exchange is the inverse of r²SCAN's optical permittivity. G₀W₀ gives only the slope of the host's gap, on r²SCAN's orbitals and lattice and among 6×6×6 k-points. Each relaxed cell was searched for lower electronic states. A strained one starts from the unstrained structure and magnetic order, so another form may come lower under strain. Dipoles come from the stress less the perfect supercell's, averaged over the defect's own symmetry.", "known_error": "Against measurements, and as a share of their mean size, HSE06 missed the volumes of 12 dopants in Si, Ge, GaAs and diamond by 20% on average, the pressure shifts of 16 levels in Si, Ge, GaAs and InP by 19%, and the traceless dipoles of 6 defects in Si and diamond by 26%, with every clear sign right. Most of those levels' shifts are largely the band's own. No other host was checked, and so no oxide or nitride.", "definitions": "Strain and stress are positive in tension. The conventional cell's a lies along x and its b in the plane of x and y, and tensors are listed as xx, yy, zz, yz, xz and xy. The elastic dipole is minus the formation energy's slope in the strain, with the atoms' chemical potentials fixed. The relaxation volume is that energy's slope in the pressure, where 1 Å³ is 6.24 meV/GPa. It's the crystal's change of volume at a fixed number of sites. An atom's listed neighbours are only its nearest, and may leave out bonds that are over about a tenth longer. Under biaxial strain the crystal is a film on the named plane with a free face, and under uniaxial stress a bar along the named direction with free sides, both by linear elasticity. Slopes are for the printed orientation under each equivalent plane or direction. The series takes at each sign the one that lowers the energy most, as if the defect could turn.", "notes": [], "host_crystal": {"space_group": "F-43m", "a_b_c_Å": {"HSE06": [5.551, 5.551, 5.551], "DD-r²SCAN": [5.539, 5.539, 5.539], "r²SCAN": [5.547, 5.547, 5.547]}, "volume_per_atom_Å3": {"HSE06": 21.38, "DD-r²SCAN": 21.24, "r²SCAN": 21.33}, "bulk_modulus_GPa": {"HSE06": 85, "DD-r²SCAN": 87, "r²SCAN": 84}, "elastic_constants_in_HSE06_GPa": {"C11": 150, "C12": 53, "C44": 76}, "band_gap_eV": {"HSE06": 1.1, "DD-r²SCAN": 1.08, "r²SCAN": 0.77}, "gap_under_pressure_meV_per_GPa": {"HSE06": -17.6, "DD-r²SCAN": -16.5, "r²SCAN": -17.5, "G₀W₀": -11.4}}, "states": [{"charge": 0, "net_spin_μB": 0, "structure_in_HSE06": {"point_group_within_0.04_Å": "m", "in_words": "One B has 4 Ge at 2.12 to 2.14 Å, and lies on a site of Si, which in the perfect crystal has 4 neighbours at a mean 2.40 Å. One Sb has 4 Ge at 2.61 to 2.65 Å, and lies on a site of Si, which in the perfect crystal has 4 neighbours at a mean 2.40 Å. The host's other largest moves are Ge by 0.39 Å.", "nearest_atoms_Å": ["B -1.38 -1.38 -0.01", "Sb 1.38 1.38 0.01", "Ge -0.23 -0.23 1.35", "Ge -0.12 -2.60 -1.24", "Ge -2.60 -0.12 -1.24", "Ge -2.61 -2.61 1.24", "Ge -0.07 2.92 -1.51", "Ge 2.92 -0.07 -1.51", "Ge 2.91 2.91 1.49"]}, "Bader_charges_and_volumes_in_HSE06": "B -0.35 e and 12.8 Å³; Sb -0.09 e and 30.2 Å³; the perfect host's Ge -0.29 e and 23.2 Å³; the perfect host's Si +0.29 e and 19.6 Å³", "elastic_dipole_eV": {"HSE06": [-2.5, -2.5, -2.8, -0.1, -0.1, 0.4], "DD-r²SCAN": [-2.2, -2.2, -2.5, -0.1, -0.1, 0.4], "r²SCAN": [-2.1, -2.1, -2.4, -0.1, -0.1, 0.4]}, "relaxation_volume_Å3": {"HSE06": -4.9, "DD-r²SCAN": -4.3, "r²SCAN": -4.2}, "slopes_of_the_formation_energy": {"meV_per_%_of_biaxial_strain": {"(0 0 1)": {"HSE06": 30, "DD-r²SCAN": 26, "r²SCAN": 25}, "(0 1 0), (1 0 0)": {"HSE06": 36, "DD-r²SCAN": 32, "r²SCAN": 30}}, "meV_per_%_of_strain_under_uniaxial_stress": {"[1 1 0]": {"HSE06": 11, "DD-r²SCAN": 9, "r²SCAN": 8}, "[1 -1 0], [0 1 1], [1 0 1]": {"HSE06": 18, "DD-r²SCAN": 16, "r²SCAN": 16}, "[1 0 -1], [0 1 -1]": {"HSE06": 16, "DD-r²SCAN": 14, "r²SCAN": 14}}}}], "agreement_of_the_methods": "Each of the defect's volumes and slopes has 3 methods. Of the 6 that aren't close to zero, they agree on every sign, and their range is a median 16% of the largest size.", "series_in_HSE06": {"hydrostatic_pressure": {"volume_change_%": [-1.5, 0.0, 1.5], "pressure_GPa": [1.32, 0.0, -1.23], "band_gap_eV": [1.074, 1.096, 1.118], "charge_0": {"change_in_formation_energy_meV": [-40, 0, 38], "mean_distance_from_B_to_its_4_nearest_Ge_Å": [2.124, 2.136, 2.148], "mean_distance_from_Sb_to_its_4_nearest_Ge_Å": [2.609, 2.621, 2.633]}}, "biaxial_strain_on_(0 0 1)_unless_another_is_named": {"strain_%": [-2.0, -1.0, 0.0, 1.0, 2.0], "stress_GPa": [-3.53, -1.71, 0.0, 1.6, 3.09], "volume_change_per_unit_strain": 1.29, "band_gap_eV": [0.855, 0.977, 1.096, 0.923, 0.755], "charge_0": {"plane": ["(0 1 0)", "(0 1 0)", null, "(0 0 1)", "(0 0 1)"], "change_in_formation_energy_meV": [-76, -37, 0, 29, 55], "mean_distance_from_B_to_its_4_nearest_Ge_Å": [2.115, 2.126, 2.136, 2.146, 2.156], "mean_distance_from_Sb_to_its_4_nearest_Ge_Å": [2.602, 2.612, 2.621, 2.633, 2.644]}}, "uniaxial_stress_along_[1 1 0]_unless_another_is_named": {"strain_%": [-1.0, 0.0, 1.0], "stress_GPa": [-1.62, 0.0, 1.55], "volume_change_per_unit_strain": 0.62, "band_gap_eV": [0.991, 1.096, 1.006], "charge_0": {"direction": ["[1 -1 0]", null, "[1 1 0]"], "change_in_formation_energy_meV": [-19, 0, 10], "mean_distance_from_B_to_its_4_nearest_Ge_Å": [2.131, 2.136, 2.141], "mean_distance_from_Sb_to_its_4_nearest_Ge_Å": [2.617, 2.621, 2.628]}}}, "run_times": ["HSE06 relaxation and search for lower states of the perfect supercell, in the DFT code (256 atoms): 55 s on one H200.", "HSE06 relaxation and search for lower states, in the DFT code (256 atoms): 80 s on one H100.", "HSE06 relaxations and searches for lower states under strain of the perfect supercell, in the DFT code, 4 runs (256 atoms): 92 to 180 s each on one H200.", "HSE06 relaxations and searches for lower states under strain of the perfect supercell, in the DFT code (256 atoms): 205 s on one H100.", "HSE06 relaxations and searches for lower states under strain, in the DFT code (256 atoms): 425 s on one H100.", "DD-r²SCAN relaxation and search for lower states of the perfect supercell, in the DFT code (256 atoms): 74 s on one H200.", "DD-r²SCAN relaxation and search for lower states, in the DFT code (256 atoms): 87 s on one H100.", "r²SCAN relaxation and search for lower states of the perfect supercell, in the DFT code (256 atoms): 131 s on 32 vCPUs (AMD EPYC).", "r²SCAN relaxation and search for lower states, in the DFT code (256 atoms): 617 s on 32 vCPUs (Intel Xeon)."]}